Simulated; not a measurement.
{"material": "Pbcn Rh₂O₃(010) on Cmc2₁ Gd₃GaO₆(110)", "family": "junctions of semiconductors and insulators", "design": {"substrate": "Gd3GaO6", "film": "Rh2O3", "fit": 1}, "method": "One abrupt interface between two stoichiometric slabs in vacuum, at 0 K, with the film strained to the substrate. Indices are on the axes of each space group's standard setting. Each crystal was relaxed beforehand in r²SCAN+rVV10 in VASP. The learned potential PET-MAD ranked its faces and endings, and with D3 chose the arrangement, and but for magnetic metals and some other magnets set the film's thinning and inner displacements and each slab's far face, which DFT holds as they are. r²SCAN+rVV10 in our DFT code (PAW, 480 eV, dipole correction) relaxed up to 6 Å on each side of the interface, and the same atoms of each slab alone, for up to three pairs of endings. The values are those of the pair with the highest work of separation less the cost of its two cuts, which is the potential's less what the bare slabs gain in DFT. Band edges are those of the unstrained bulk crystals in HSE06, plus any spin–orbit shift from r²SCAN in VASP, lined up by the atoms' potentials in each slab's middle, and followed to the interface along any field there.", "check_against_measurements": {"summary": "The valence offsets were compared with published measurements on 103 pairs, whatever face was measured, and the conduction offsets on 40, many of them derived from measured gaps. They were 0.91 and 0.93 eV off (root mean square). Half of the valence offsets were within 0.38 eV, but 19 missed by over 1 eV, and the worst by 3.9 eV. Sorted afterwards, those with a face that is said to be made neutral by a partly filled plane, or with a warning of a field, did no better than predicting no change, and those with a gap of over 6 eV were about 1.2 eV off. The work and the dipole are unchecked. About a fifth of the library was added after this comparison: most of its magnets, ordered alloys and semimetals, every crystal of over 24 atoms, and those with Pr, Nd or a noble gas.", "properties": {"valence offset": {"bar": "missed, with a mean error in a change of 0.92 eV, against a bar of 0.35 and 1.76 for predicting no change", "least_change_taken_as_resolved": "0.95 eV"}, "conduction offset": {"bar": "missed, with a mean error in a change of 0.70 eV, against a bar of 0.35 and 1.42 for predicting no change", "least_change_taken_as_resolved": "0.95 eV"}}}, "known_limit": "Where our DFT code holds a lanthanide's 4f shell in the core, it uses pslibrary's PAW files with an added f projector. That projector was set by agreement with VASP, so a repeat in VASP isn't wholly independent.", "warnings": ["The 4f electrons of Gd are held in the core, as for a trivalent atom, by pslibrary's PAW files with an added f projector that was set by agreement with VASP.", "Nothing tests how far the two crystals would react in time, or whether this interface could be grown. Other faces, endings or oxygen contents can give very different values."], "caution": "Some of these results are doubtful; see the notes after them.", "substrate": {"formula": "Gd3GaO6", "space_group": "Cmc2_1", "lattice_lengths_A": [8.907, 11.164, 5.448], "face": "(110)", "cells_in_the_ending": 1, "outer_planes_before_relaxing": "O, GdO at 0.4 Å, GaO at 1.2 Å, GdO at 1.9 Å", "on_the_relaxed_bare_face": "each element's outermost atom lies at a depth of 0.0 Å for O, 0.2 Å for Gd and 0.7 Å for Ga", "hse06_gap_eV": 5.33, "r2scan_rvv10_gap_without_spin_orbit_coupling_eV": 4.24, "spin_orbit_coupling_included": true, "bare_ionisation_energy_eV": 6.18, "bare_electron_affinity_eV": 0.85}, "film": {"formula": "Rh2O3", "space_group": "Pbcn", "lattice_lengths_A": [7.244, 5.177, 5.38], "face": "(010)", "cells_in_the_ending": 1, "outer_planes_before_relaxing": "O₃, Rh₄ at 1.0 Å, O₃ at 1.9 Å, O₃ at 2.8 Å", "on_the_relaxed_bare_face": "each element's outermost atom lies at a depth of 0.0 Å for O and 0.9 Å for Rh", "note": "The lattice lengths are the unstrained crystal's, and the bare levels the strained film's.", "hse06_gap_eV": 2.56, "r2scan_rvv10_gap_without_spin_orbit_coupling_eV": 0.99, "spin_orbit_coupling_included": true, "bare_ionisation_energy_eV": 7.15, "bare_electron_affinity_eV": 4.59}, "fit": "1 cell of Rh₂O₃(010) on 1 of Gd₃GaO₆(110), with [001] along [001], in 38.9 Å² and 150 atoms; the film is strained by +1.3% and −1.4% in the plane and +0.0% along its normal", "values": {"valence_offset_eV": 0.26, "conduction_offset_eV": -2.5, "work_of_separation_J_per_m2": 2.24, "shortest_distance_across_A": 2.04, "interface_dipole_eV": 1.24, "alignment": "straddling (type I), with the lower conduction edge in Rh₂O₃ and the higher valence edge in Rh₂O₃"}, "standard_errors": {}, "definitions": {"valence_offset_eV": "The film's valence edge less the substrate's.", "conduction_offset_eV": "The film's conduction edge less the substrate's.", "work_of_separation_J_per_m2": "The energy to part the interface into two relaxed slabs, with the film still strained.", "shortest_distance_across_A": "The shortest distance between an atom of the substrate and one of the film.", "interface_dipole_eV": "How far joining raises the film's levels against the substrate's, from where a common vacuum level puts them."}, "search": ["the learned potential PET-MAD, with D3's dispersion, relaxed 32 placings, and has a work of separation of 2.12 J/m² for this one", "Gd₃GaO₆ ends, before relaxing and in one cell of its face, in O, GdO at 0.4 Å, GaO at 1.2 Å, GdO at 1.9 Å", "Rh₂O₃ ends, before relaxing and in one cell of its face, in O₃, Rh₄ at 1.0 Å, O₃ at 1.9 Å, O₃ at 2.8 Å", "the potential has no spin, and was given Y in place of Gd"], "other_endings": [], "bonding": "shortest distance across 2.04 Å (O–Ga, the film's atom first); contacts within 1.17 times their covalent radii and 0.7 Å of both atoms' shortest: O–Ga 2.6 per nm² at 2.04 Å, Rh–O 5.1 per nm² at 2.05–2.11 Å, O–Gd 7.7 per nm² at 2.25–2.87 Å", "structure": {"cell_A": [[5.448, 0.0, 0.0], [0.0, 7.141, 0.0], [0.0, 0.0, 57.6]], "symbols": "O Gd O Ga O Gd O O Gd O O Gd O O Gd O Ga O Gd O O Gd O Ga O Gd O O Gd O O Gd O O Gd O Ga O Gd O O Gd O Ga O Gd O O Gd O O Gd O O Gd O Ga O Gd O O O O Rh Rh Rh Rh O O O O O O Rh Rh Rh Rh O O O O O O Rh Rh Rh Rh O O O O O O Rh Rh Rh Rh O O O O O O Rh Rh Rh Rh O O O O O O Rh Rh Rh Rh O O O O O O Rh Rh Rh Rh O O O O O O Rh Rh Rh Rh O O O O O O Rh Rh Rh Rh O O O", "substrate_atoms": 60, "positions_from_the_learned_potential_A": [[1.18, 6.86, 7.14], [0.46, 4.82, 7.42], [1.3, 2.86, 7.39], [0.49, 1.28, 7.87], [4.15, 1.4, 8.19], [2.95, 6.75, 8.77], [4.21, 4.8, 8.66], [1.55, 5.0, 9.23], [2.77, 3.04, 9.3], [1.46, 1.11, 9.54], [4.15, 6.88, 10.65], [0.01, 4.86, 10.83], [4.22, 2.96, 11.03], [1.49, 3.22, 11.32], [0.26, 1.37, 11.43], [1.31, 6.47, 12.04], [3.14, 6.65, 12.18], [4.1, 5.17, 12.79], [2.97, 3.18, 12.91], [3.89, 0.85, 13.25], [1.17, 1.53, 13.79], [0.24, 6.34, 14.13], [1.37, 4.36, 14.25], [0.41, 2.87, 14.86], [4.04, 3.08, 15.02], [2.97, 1.04, 15.59], [4.21, 6.31, 15.78], [1.48, 6.58, 15.99], [2.72, 4.66, 16.28], [1.37, 2.61, 16.44], [4.1, 1.36, 17.55], [5.44, 6.45, 17.72], [4.21, 4.53, 18.0], [1.48, 4.8, 18.22], [0.24, 2.93, 18.4], [1.32, 0.89, 18.97], [3.14, 1.1, 19.14], [4.1, 6.75, 19.75], [2.97, 4.77, 19.87], [3.89, 2.44, 20.21], [1.17, 3.12, 20.75], [0.24, 0.79, 21.09], [1.37, 5.94, 21.21], [0.41, 4.46, 21.79], [4.03, 4.63, 21.96], [2.97, 2.63, 22.65], [4.23, 0.79, 22.71], [1.5, 1.02, 22.92], [2.74, 6.26, 23.15], [1.4, 4.22, 23.34], [4.15, 2.83, 24.62], [0.07, 0.91, 24.67], [4.28, 6.1, 24.77], [1.5, 6.32, 25.1], [0.27, 4.41, 25.27], [1.41, 2.53, 25.67], [3.15, 2.62, 26.24], [4.14, 1.03, 26.82], [3.02, 6.24, 26.55], [4.02, 4.28, 26.97], [4.59, 3.72, 50.46], [5.26, 1.21, 50.22], [3.93, 6.23, 50.22], [3.4, 0.88, 49.51], [0.35, 6.55, 49.51], [0.58, 2.93, 49.56], [3.16, 4.5, 49.56], [2.6, 2.64, 48.84], [1.14, 4.79, 48.84], [1.87, 0.14, 48.46], [4.6, 0.15, 47.95], [3.83, 4.78, 47.67], [5.36, 2.65, 47.68], [0.36, 4.48, 46.96], [3.38, 2.95, 46.96], [3.07, 6.52, 46.93], [0.68, 0.91, 46.93], [1.14, 6.21, 46.18], [2.6, 1.22, 46.18], [1.87, 3.72, 45.91], [4.6, 3.71, 45.37], [5.33, 1.22, 45.09], [3.87, 6.21, 45.09], [3.4, 0.9, 44.34], [0.35, 6.53, 44.34], [0.67, 2.96, 44.34], [3.07, 4.47, 44.34], [2.6, 2.64, 43.59], [1.14, 4.79, 43.59], [1.88, 0.14, 43.31], [4.6, 0.15, 42.78], [3.87, 4.79, 42.5], [5.33, 2.64, 42.5], [0.35, 4.47, 41.75], [3.4, 2.96, 41.75], [3.08, 6.53, 41.75], [0.68, 0.9, 41.75], [1.15, 6.21, 41.0], [2.6, 1.23, 41.0], [1.87, 3.72, 40.72], [4.6, 3.71, 40.19], [5.33, 1.22, 39.92], [3.87, 6.21, 39.92], [3.4, 0.9, 39.16], [0.35, 6.53, 39.16], [0.67, 2.96, 39.16], [3.07, 4.47, 39.16], [2.6, 2.64, 38.41], [1.14, 4.79, 38.41], [1.88, 0.14, 38.14], [4.6, 0.15, 37.6], [3.87, 4.79, 37.33], [5.33, 2.64, 37.33], [0.35, 4.47, 36.58], [3.4, 2.96, 36.58], [3.08, 6.53, 36.57], [0.68, 0.9, 36.58], [1.15, 6.21, 35.82], [2.6, 1.23, 35.82], [1.87, 3.72, 35.55], [4.6, 3.71, 35.01], [5.33, 1.22, 34.74], [3.87, 6.21, 34.74], [3.4, 0.9, 33.99], [0.35, 6.53, 33.99], [0.67, 2.96, 33.99], [3.07, 4.47, 33.99], [2.6, 2.64, 33.24], [1.14, 4.79, 33.23], [1.88, 0.14, 32.95], [4.6, 0.15, 32.42], [3.87, 4.79, 32.14], [5.33, 2.65, 32.15], [0.34, 4.48, 31.4], [3.39, 2.95, 31.4], [3.09, 6.51, 31.36], [0.68, 0.92, 31.39], [1.11, 6.22, 30.64], [2.64, 1.2, 30.66], [1.87, 3.75, 30.37], [4.61, 3.72, 29.85], [5.37, 1.27, 29.55], [3.9, 6.21, 29.47], [3.41, 0.98, 28.81], [0.43, 6.57, 28.82], [0.7, 3.0, 28.82], [3.11, 4.42, 28.8], [2.58, 2.65, 28.17], [1.25, 4.84, 27.96], [1.82, 0.33, 27.92]], "relaxed_positions_A": [[1.18, 6.86, 7.14], [0.46, 4.82, 7.42], [1.3, 2.86, 7.39], [0.49, 1.28, 7.87], [4.15, 1.4, 8.19], [2.95, 6.75, 8.77], [4.21, 4.8, 8.66], [1.55, 5.0, 9.23], [2.77, 3.04, 9.3], [1.46, 1.11, 9.54], [4.15, 6.88, 10.65], [0.01, 4.86, 10.83], [4.22, 2.96, 11.03], [1.49, 3.22, 11.32], [0.26, 1.37, 11.43], [1.31, 6.47, 12.04], [3.14, 6.65, 12.18], [4.1, 5.17, 12.79], [2.97, 3.18, 12.91], [3.89, 0.85, 13.25], [1.17, 1.53, 13.79], [0.24, 6.34, 14.13], [1.37, 4.36, 14.25], [0.41, 2.87, 14.86], [4.04, 3.08, 15.02], [2.97, 1.04, 15.59], [4.21, 6.31, 15.78], [1.48, 6.58, 15.99], [2.72, 4.66, 16.28], [1.37, 2.61, 16.44], [4.1, 1.36, 17.55], [5.44, 6.45, 17.72], [4.21, 4.53, 18.0], [1.48, 4.8, 18.22], [0.24, 2.93, 18.4], [1.32, 0.89, 18.97], [3.14, 1.1, 19.14], [4.1, 6.75, 19.75], [2.97, 4.77, 19.87], [3.89, 2.44, 20.21], [1.17, 3.12, 20.75], [0.24, 0.79, 21.09], [1.37, 5.94, 21.21], [0.42, 4.46, 21.8], [4.05, 4.65, 22.0], [2.98, 2.64, 22.66], [4.24, 0.8, 22.76], [1.51, 1.01, 22.95], [2.76, 6.25, 23.19], [1.37, 4.21, 23.37], [4.14, 2.85, 24.7], [0.09, 0.92, 24.71], [4.3, 6.12, 24.86], [1.54, 6.32, 25.16], [0.29, 4.41, 25.37], [1.45, 2.51, 25.74], [3.18, 2.63, 26.32], [4.14, 1.07, 26.95], [3.05, 6.25, 26.65], [4.02, 4.26, 27.09], [4.52, 3.72, 50.54], [5.19, 1.21, 50.3], [3.85, 6.23, 50.29], [3.32, 0.88, 49.58], [0.27, 6.55, 49.58], [0.5, 2.94, 49.64], [3.08, 4.5, 49.63], [2.53, 2.64, 48.92], [1.06, 4.8, 48.92], [1.8, 0.15, 48.54], [4.52, 0.15, 48.03], [3.75, 4.78, 47.75], [5.29, 2.65, 47.75], [0.29, 4.48, 47.04], [3.31, 2.95, 47.04], [2.99, 6.52, 47.0], [0.6, 0.91, 47.01], [1.07, 6.22, 46.26], [2.53, 1.22, 46.26], [1.8, 3.72, 45.99], [4.52, 3.71, 45.45], [5.25, 1.22, 45.17], [3.79, 6.21, 45.17], [3.32, 0.9, 44.42], [0.28, 6.53, 44.42], [0.6, 2.96, 44.42], [3.0, 4.47, 44.42], [2.52, 2.64, 43.67], [1.07, 4.8, 43.66], [1.8, 0.14, 43.39], [4.52, 0.15, 42.86], [3.79, 4.8, 42.58], [5.25, 2.64, 42.58], [0.27, 4.47, 41.83], [3.32, 2.96, 41.83], [3.0, 6.53, 41.83], [0.6, 0.9, 41.83], [1.07, 6.21, 41.08], [2.53, 1.23, 41.07], [1.8, 3.72, 40.8], [4.52, 3.71, 40.27], [5.25, 1.22, 40.0], [3.79, 6.21, 39.99], [3.32, 0.9, 39.24], [0.28, 6.53, 39.24], [0.6, 2.96, 39.24], [3.0, 4.47, 39.24], [2.52, 2.64, 38.49], [1.07, 4.8, 38.49], [1.8, 0.14, 38.21], [4.52, 0.15, 37.68], [3.79, 4.8, 37.4], [5.25, 2.64, 37.4], [0.27, 4.47, 36.65], [3.32, 2.96, 36.65], [3.0, 6.53, 36.65], [0.6, 0.9, 36.65], [1.07, 6.21, 35.9], [2.53, 1.23, 35.9], [1.8, 3.72, 35.62], [4.52, 3.71, 35.09], [5.25, 1.22, 34.82], [3.79, 6.21, 34.82], [3.32, 0.9, 34.06], [0.28, 6.53, 34.07], [0.6, 2.96, 34.06], [3.0, 4.47, 34.06], [2.52, 2.64, 33.31], [1.07, 4.8, 33.31], [1.8, 0.14, 33.04], [4.52, 0.15, 32.5], [3.79, 4.79, 32.23], [5.25, 2.65, 32.24], [0.26, 4.49, 31.48], [3.32, 2.95, 31.48], [3.02, 6.52, 31.45], [0.6, 0.92, 31.49], [1.04, 6.22, 30.74], [2.56, 1.21, 30.75], [1.79, 3.77, 30.45], [4.55, 3.73, 29.94], [5.29, 1.29, 29.67], [3.83, 6.24, 29.58], [3.34, 1.01, 28.9], [0.38, 6.62, 28.91], [0.65, 3.02, 28.92], [3.05, 4.45, 28.89], [2.52, 2.68, 28.25], [1.2, 4.87, 28.05], [1.75, 0.37, 27.99]], "largest_force_eV_per_A": 0.063}, "notes_on_the_results": {"warnings": ["Alone, the slab of Rh₂O₃ has states deep in its gap, as a face that isn't fully reconstructed does. Its bare levels, the dipole and the work may therefore be far from a real surface's, and so may the line-up where the crystals hardly bond.", "The joined cell has next to no gap in r²SCAN, so the offsets depend on how the states there are filled."]}, "run_times": ["structure search with the learned potential PET-MAD and D3 (150 atoms): 491 s on 16 vCPUs (AMD EPYC).", "r²SCAN+rVV10 potentials and edges of a bulk crystal in our DFT code (20 atoms): 8 s on 16 vCPUs (AMD EPYC).", "HSE06 band edges of a bulk crystal in our DFT code (20 atoms): 67 s on 60 vCPUs (AMD EPYC).", "r²SCAN+rVV10 potentials and edges of a bulk crystal in our DFT code (20 atoms): 10 s on 16 vCPUs (AMD EPYC).", "HSE06 band edges of a bulk crystal in our DFT code (20 atoms): 6 s on 60 vCPUs (AMD EPYC).", "r²SCAN+rVV10 relaxation of a slab in our DFT code, 2 runs (60 to 150 atoms): 221 to 2,314 s each on 16 vCPUs (AMD EPYC, Intel Xeon).", "r²SCAN+rVV10 single point of a slab in our DFT code, 2 runs (60 to 150 atoms): 106 to 1,750 s each on 16 vCPUs (Intel Xeon).", "r²SCAN+rVV10 relaxation of a slab in our DFT code (90 atoms): 322 s on 16 vCPUs (Intel Xeon).", "r²SCAN+rVV10 single point of a slab in our DFT code (90 atoms): 67 s on 16 vCPUs (Intel Xeon)."]}